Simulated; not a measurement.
{"material": "amorphous Mg₅₀Si₅₀ oxynitride with 36% N", "family": "silicate, aluminate and oxynitride glasses", "design": {"Al": 0, "Mg": 50, "Sr": 0, "La": 0, "Y": 0, "Sc": 0, "Ta": 0, "Ti": 0, "nitrogen": 36}, "nominal_atomic_percent": {"Mg": 22.02, "Si": 22.02, "O": 35.82, "N": 20.15}, "method": "One small cell of this glass, which a learned potential quenched from the melt. r²SCAN in the DFT code relaxed the atoms without spin, in a cell whose volume the potential had set, and HSE06 was run on the result. A gap lies between a cell's highest filled and lowest empty levels at Γ, so tail and defect states count. The formation energy is from the elements' crystals and O₂ and N₂ molecules, with no correction. The quench is many orders of magnitude faster than any real melt's, and the glass has no hydrogen or pores, so a deposited film may be denser or lighter. This composition may crystallise, unmix or lose nitrogen when it is really melted.", "check_against_measurements": "None of these values has been checked against measurements.", "atoms_in_the_cell": {"Mg": 18, "N": 16, "O": 28, "Si": 17}, "shows_crystalline_order": false, "formation_energy_ev_per_atom": -2.22, "r2scan_gap_ev": 3.433, "hse06_gap_ev": 4.303, "relaxation": {"converged": true, "steps": 5, "energy_change_ev": -0.082, "largest_force_left_ev_per_angstrom": 0.047}, "structure_from_the_learned_potential": {"cubic_cell_side_angstrom": 9.778, "positions_angstrom": {"Mg": [[9.546, 8.091, 6.575], [7.069, 0.148, 8.924], [6.66, 3.416, 6.371], [1.514, 3.727, 4.056], [5.518, 7.188, 8.413], [3.603, 3.255, 1.892], [2.185, 8.229, 4.2], [3.958, 1.049, 3.908], [0.65, 0.135, 8.846], [9.066, 2.239, 4.394], [6.261, 3.472, 3.43], [9.51, 5.272, 2.165], [4.218, 3.888, 8.36], [5.292, 7.529, 3.037], [5.482, 8.827, 5.516], [8.426, 5.541, 7.956], [1.487, 5.77, 6.717], [4.341, 1.037, 7.639]], "N": [[7.082, 4.893, 4.868], [2.167, 0.361, 7.506], [8.244, 9.014, 5.226], [0.721, 2.509, 8.32], [6.351, 6.4, 1.751], [3.311, 2.668, 6.872], [5.736, 3.57, 1.392], [4.979, 4.599, 6.442], [7.991, 2.118, 0.031], [0.615, 9.127, 3.35], [8.914, 6.527, 0.652], [4.147, 3.079, 4.033], [8.657, 0.694, 7.637], [0.868, 5.3, 8.654], [7.739, 8.722, 2.311], [7.85, 1.817, 2.689]], "O": [[0.339, 0.804, 0.969], [6.013, 0.804, 1.049], [5.199, 5.423, 9.196], [6.181, 0.184, 6.941], [3.905, 5.316, 1.653], [0.338, 7.978, 8.492], [0.935, 2.208, 5.558], [8.925, 6.801, 3.744], [4.14, 8.292, 7.519], [2.442, 4.763, 5.419], [1.628, 5.285, 2.664], [0.596, 2.155, 2.892], [0.094, 3.592, 0.925], [3.322, 7.467, 2.88], [9.344, 6.032, 6.178], [6.8, 6.497, 7.087], [3.522, 9.39, 5.257], [1.771, 7.71, 6.12], [5.482, 2.245, 8.756], [9.397, 4.282, 4.013], [7.462, 1.917, 5.477], [8.081, 3.641, 7.632], [2.785, 0.902, 2.359], [5.363, 7.032, 4.916], [6.859, 8.14, 9.519], [1.918, 7.043, 0.702], [2.733, 3.505, 0.054], [5.662, 9.776, 3.575]], "Si": [[1.195, 0.651, 2.445], [1.194, 3.785, 9.399], [2.651, 6.308, 1.973], [3.749, 3.762, 5.58], [7.524, 7.424, 1.075], [5.44, 5.223, 1.009], [6.301, 2.341, 0.401], [2.846, 8.829, 6.707], [6.843, 0.426, 2.472], [5.984, 5.823, 5.809], [1.754, 1.96, 6.943], [8.834, 8.499, 3.67], [8.781, 2.316, 8.259], [8.643, 5.514, 4.776], [7.692, 0.495, 6.238], [9.084, 2.132, 1.453], [0.574, 6.752, 9.553]]}}, "structure_relaxed_by_dft": {"cubic_cell_side_angstrom": 9.778, "positions_angstrom": {"Mg": [[9.545, 8.1, 6.578], [7.097, 0.155, 8.92], [6.657, 3.407, 6.391], [1.527, 3.74, 4.037], [5.526, 7.17, 8.407], [3.613, 3.274, 1.887], [2.2, 8.219, 4.189], [3.958, 1.051, 3.905], [0.662, 0.137, 8.864], [9.065, 2.249, 4.396], [6.234, 3.461, 3.438], [9.521, 5.28, 2.175], [4.223, 3.899, 8.365], [5.3, 7.563, 3.037], [5.443, 8.801, 5.559], [8.416, 5.521, 7.956], [1.475, 5.768, 6.712], [4.352, 1.066, 7.667]], "N": [[7.071, 4.891, 4.871], [2.18, 0.358, 7.523], [8.221, 8.999, 5.221], [0.726, 2.503, 8.328], [6.341, 6.42, 1.753], [3.313, 2.664, 6.865], [5.741, 3.575, 1.392], [4.968, 4.62, 6.446], [8.019, 2.09, 0.029], [0.61, 9.12, 3.376], [8.917, 6.52, 0.656], [4.112, 3.093, 4.025], [8.648, 0.699, 7.611], [0.859, 5.299, 8.656], [7.741, 8.728, 2.296], [7.847, 1.825, 2.692]], "O": [[0.338, 0.763, 0.993], [6.017, 0.805, 1.039], [5.193, 5.423, 9.202], [6.166, 0.185, 6.932], [3.916, 5.315, 1.664], [0.336, 7.974, 8.493], [0.934, 2.195, 5.559], [8.924, 6.797, 3.735], [4.146, 8.27, 7.495], [2.43, 4.763, 5.42], [1.635, 5.305, 2.658], [0.605, 2.149, 2.878], [0.088, 3.593, 0.943], [3.336, 7.478, 2.862], [9.334, 6.031, 6.175], [6.799, 6.504, 7.078], [3.512, 9.394, 5.256], [1.772, 7.717, 6.12], [5.515, 2.258, 8.755], [9.396, 4.293, 4.007], [7.431, 1.912, 5.456], [8.08, 3.626, 7.634], [2.779, 0.844, 2.379], [5.359, 7.034, 4.903], [6.878, 8.141, 9.503], [1.928, 7.045, 0.693], [2.719, 3.518, 0.079], [5.663, 0.019, 3.56]], "Si": [[1.193, 0.634, 2.467], [1.181, 3.779, 9.407], [2.668, 6.318, 1.966], [3.744, 3.779, 5.589], [7.528, 7.427, 1.072], [5.441, 5.234, 1.01], [6.332, 2.349, 0.404], [2.845, 8.834, 6.706], [6.851, 0.428, 2.461], [5.981, 5.836, 5.803], [1.756, 1.954, 6.942], [8.824, 8.498, 3.668], [8.792, 2.305, 8.246], [8.631, 5.514, 4.773], [7.676, 0.492, 6.216], [9.103, 2.11, 1.459], [0.576, 6.749, 9.555]]}}, "run_times": ["a learned potential's quench at 7 K/ps in LAMMPS, 4 melts to a run, 4 runs (400 to 404 atoms): 5,325 to 5,374 s each on 4 vCPUs (AMD EPYC, Intel Xeon).", "a learned potential's quench of 6 small cells in LAMMPS (80 atoms): 237 s on 4 vCPUs (Intel Xeon).", "r²SCAN relaxation, 6 runs (79 to 80 atoms): 25 to 41 s each on 16 vCPUs (AMD EPYC, Intel Xeon).", "r²SCAN single point, 6 runs (79 to 80 atoms): 6 to 15 s each on 16 vCPUs (AMD EPYC, Intel Xeon).", "HSE06 single point, 6 runs (79 to 80 atoms): 14 to 33 s each on 16 vCPUs (AMD EPYC, Intel Xeon)."]}